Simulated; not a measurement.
{"formula": "Y2Cr3O12", "space_group": "Pba2", "property": "orbital make-up of the electronic states", "method": {"name": "r²SCAN, with Löwdin's projections of the states", "program": "our DFT code", "known_error": "In our tests on 61 crystals, our DFT code and VASP agreed within 0.05 eV on a centre and 1 point on a share nine times in ten, but another choice of orbitals often changes a share by 10 to 60% of itself, and typically moves a centre by 0.1 eV, or by 0.3 for an early metal's d and 0.7 for a metal's p."}, "notes": ["Our DFT code projects the states on free atoms' orbitals, made orthogonal by Löwdin's method, and our own script averages over energy, so counts and shares are approximate.", "A shell's centre is the mean energy of the middle 80% of its filled states, over all its element's atoms, and its marks are the means around their 10% and 90% points. Its count includes its share of the bonds, so a formally empty shell has one too.", "What a shell has below the lowest energy that is counted, as in the 2s bands of N, O and F, is left out, so its count can be short.", "Energies are from the valence-band top, and states are counted down to −12 eV. A shell may have gaps between its marks, so its centre is a mean and needn't be a level. Weight in a distant band can pull a mark far out, and the centre too.", "The shares of the highest filled and the lowest empty state are means over any states that are degenerate with them. Those within 0.3 eV can differ, since a flatter band nearby can outweigh that state.", "The rest of the states lies in shells that aren't named, such as most elements' outer s, or in no orbital, as between the atoms. Most metals' empty p shells aren't projected on, so their neighbours' counts and shares take in part of that weight.", "The d shell of Y is wide enough to take in part of the neighbours' states, so its weight in the filled states can be too high.", "The remaining notes are on the crystal's structure and ground state.", "The gap in r²SCAN is typically 20 to 30% too narrow, by our tests."], "values": {"filled_shells": {"Y 4d": {"electrons_per_atom": 1.0, "centre_eV": -3.13, "lower_mark_eV": -4.5, "upper_mark_eV": -1.1}, "Cr 3d": {"electrons_per_atom": 3.9, "centre_eV": -3.86, "lower_mark_eV": -4.5, "upper_mark_eV": -2.8}, "O 2p": {"electrons_per_atom": 4.7, "centre_eV": -2.26, "lower_mark_eV": -4.3, "upper_mark_eV": -0.4}}, "shares_within_0.3_eV_of_the_valence_band_top_percent": {"O 2p": 97, "Y 4d": 1, "Cr 3d": 1, "the rest": 1}, "shares_within_0.3_eV_of_the_conduction_band_bottom_percent": {"Cr 3d": 54, "O 2p": 34, "Y 4d": 7, "the rest": 5}, "shares_of_the_highest_filled_state_percent": {"O 2p": 97, "Cr 3d": 1, "Y 4d": 1, "the rest": 1}, "shares_of_the_lowest_empty_state_percent": {"Cr 3d": 54, "O 2p": 29, "Y 4d": 12, "the rest": 4}}, "structure": {"cell": {"a": 9.98, "b": 10.017, "c": 10.318}, "sites": [["Y", "4c", 0.0103, 0.1923, 0], ["Y", "4c", 0.1924, 0.5066, 0.4723], ["Cr", "4c", 0.0038, 0.7892, 0.3783], ["Cr", "4c", 0.2096, 0.5135, 0.093], ["Cr", "4c", 0.2394, 0.7591, 0.7355], ["O", "4c", 0.0071, 0.3704, 0.4272], ["O", "4c", 0.023, 0.203, 0.2231], ["O", "4c", 0.1085, 0.1218, 0.4528], ["O", "4c", 0.123, 0.8254, 0.8264], ["O", "4c", 0.1194, 0.3959, 0.0289], ["O", "4c", 0.1299, 0.9942, 0.0472], ["O", "4c", 0.1546, 0.8395, 0.412], ["O", "4c", 0.1492, 0.1885, 0.8292], ["O", "4c", 0.1626, 0.6611, 0.045], ["O", "4c", 0.1723, 0.6479, 0.6399], ["O", "4c", 0.1909, 0.3749, 0.6463], ["O", "4c", 0.1991, 0.5088, 0.2498]], "relaxed_in": "r²SCAN", "starting_structure": "a guess, made by putting other elements into another crystal's structure, and relaxing or resizing it with learned potentials"}, "ground_state": {"method": "r²SCAN", "program": "our DFT code", "energy_above_hull_meV_per_atom": 0, "magnetic_order": "none"}, "run_times": {"this_property": ["Our DFT code, r²SCAN single point with density of states (68 atoms, 3×3×3 k-mesh, 6×6×6 k-mesh for the density of states): 17 min on 16 vCPUs (Intel Xeon)."]}}